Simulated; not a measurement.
{"formula": "Zr4PdGa", "space_group": "P4/mcc", "property": "magnetic ground state among collinear orders", "method": {"name": "r²SCAN", "program": "dft", "known_error": "On metals with no moment on V to Ni or in an f shell in our tests, it told rightly whether a magnet has a net moment or is an antiferromagnet in 4 of 7, gave moments to 7 of 18 that have no magnetic order, and made weak magnets' moments several times too large. Its competing phases and elements may have used any of our builds. Put on one zero, their energies agreed within 0.13 meV per atom in nine of ten, but about one magnetic run in fifty ended in another state."}, "notes": ["The moments are spins alone, and a site's is that within a sphere whose radius is about 0.4 of its atom's shortest bond."], "caution": "Some of these results are doubtful; see the notes after them.", "structure": {"cell": {"a": 6.721, "c": 5.396}, "sites": [["Zr", "8m", 0.1572, 0.3434, 0], ["Pd", "2a", 0, 0, 0.25], ["Ga", "2c", 0.5, 0.5, 0.25]], "relaxed_in": "r²SCAN", "starting_structure": "a guess, made by putting other elements into a known structure and scaling its cell"}, "values": {"magnetic_order": "antiferromagnetic", "kind_of_order_is_decided_in_this_method": false, "net_moment_μB_per_formula_unit": 0.0, "site_moments_μB": {"Zr": [0.12, -0.12]}, "list_of_orders": [{"order": "the ground state's order", "energy_meV_per_magnetic_atom": -3.4}, {"order": "parallel spins", "energy_meV_per_magnetic_atom": 0}, {"order": "no moments", "energy_meV_per_magnetic_atom": 1.5}]}, "ground_state": {"method": "r²SCAN", "program": "dft", "energy_above_hull_meV_per_atom": 17}, "notes_on_the_results": {"notes": ["By their coarse meshes of k-points, the list's energies can be several meV off.", "The magnetic order is undecided, since the lowest states are too close to rank with confidence. One of them has a net moment of 0.5 μB per formula unit, and the values are for another. Spins are opposed in all of the Zr–Zr pairs at 2.98 Å and in none at 3.23 Å. DFT often gives a metal weak moments that the real one lacks, so this one's may not be real.", "This is the lowest state found from eight collinear starts. The list's distances and energies, per Zr, are from rougher runs with fewer k-points, on the structure relaxed from parallel spins. With the full k-points, and relaxed only where that promised a gain, this state lies 3.5 meV per Zr below parallel spins. Relaxing this order promised next to no gain, so its structure is the one to which the parallel start relaxed."]}}